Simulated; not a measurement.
{"reaction": "Rh(EtCp)(chd) + H → Rh(cyclo[C(CH2CH2)CHCHCHCH])(chd) + H2", "what": "Abstraction in the gas: H takes H from C.", "abbreviations": {"EtCp": "ethylcyclopentadienyl, C7H9", "chd": "1,3-cyclohexadiene, C6H8"}, "about": "One reaction of two uncharged molecules in the gas. The first is a precursor for atomic layer or chemical vapour deposition, a fragment of one or the product of its earlier exchanges, and the other a co-reactant, etchant, by-product or radical that it may meet. Such reactions run where doses overlap, and are only analogues of those on a surface. The reaction was listed by rule, so the same pair may react faster in another way, and its molecules may never have been made. Each is taken as a monomer, though some, such as BH3 and many of Al's, dimerise. Formulas show which atoms are joined, and no multiple bonds.", "method": {"program": "PySCF 2.15.1, in Gaussian basis sets with density fitting. Elements beyond Kr have scalar-relativistic core potentials, and lighter ones no relativity.", "search": "The learned potential OrbMol-v2 searched each molecule's shapes, conformers and spins. It sought the path from random guesses with the bonds half made, and by drawing the free molecules together, and followed each saddle down on both sides. Isomers of one complex are taken to interconvert freely.", "structures": "The lowest few forms of each molecule and the lowest path's saddles were relaxed in ωB97X-D3(BJ), in def2-TZVP with def2-SVP on C and H. So were that path's intermediates, and the reactants' complex and the deepest one where the potential binds them by over 34 kJ/mol, in one whole spin. That functional also gave the harmonic vibrations (by finite differences), the dipoles, the Mayer bond orders and the Hirshfeld charges, whose free atoms are spherical, spin-restricted Hartree–Fock ones.", "energies": "Single points on those structures in def2-TZVPD, with no counterpoise correction. ωB97M-V is the main method, and each molecule has the spin that is lowest in it. Open shells are unrestricted, and so is a singlet saddle, pair's complex or molecule with a partly filled d shell, where ωB97X-D3(BJ) finds that lower. Those states were tested for stability only in that functional, from which the others start. The d⁰ molecules of Cr, Ru and Os were tested too, unless a doubt says otherwise, but are taken as open shells only where all four functionals prefer that by 8 kJ/mol or more, since exact exchange favours it. Other singlet molecules are restricted and untested. r²SCAN has no exact exchange, and usually puts barriers too low. Spin–orbit coupling is left out, but for the levels of free O, OH and halogen atoms, which are from separate first-order PBE0 runs in our DFT code.", "thermal_terms": "Ideal gases at 1 bar, of rigid rotors with unscaled harmonic vibrations, each in one conformer. The entropy of modes under about 100 cm⁻¹ is damped by Grimme's formula. All the methods share these terms.", "rates": "Transition-state theory from the free reactants over each saddle, with Eckart's tunnelling. That is in series with their meeting, as hard spheres 5 Å across, and with the products' parting, by detailed balance with such a meeting (or for a single product, with its falling apart at kT/h). They're forward rates, in the limit of high pressure, with any complex in a steady state. An error of 10 kJ/mol changes one eightfold at 300 °C. The shared entropies' error can be tenfold too, and isn't in the spread."}, "known_errors": ["Against measurements on small molecules, ωB97M-V missed three of our five marks. Its reaction enthalpies are off by 7 kJ/mol on average (8%) in 27 cases with no transition metal, which passed, and by 20 (24%) in 14 with one, which missed. Its 16 rates of abstraction are off threefold on average, which passed. Its 12 other rates are off twentyfold, and their changes between like cases by 106%, which missed. The worst are its only two of transition metals: Ti(NMe2)4 with NH3 is ten million times too slow, for no known reason, and Fe(CO)4 with H2, which changes spin, 20,000 times too fast. Its 20 activation energies are off by 7 kJ/mol (42%), which missed. In that order CCSD(T), which lacks that Ti case, is off by 6%, 16%, elevenfold, eightfold and 21%. Four more cases have no calculated rate. Nearly all the rates are of silanes and germanes, and none is of Mo, W, Ru, Rh or Ir, nor of an exchange between centres, a silylation, an addition to an oxo or a transfer of O.", "In 47 random cases with a rate, most of them small, a separate search from other random starts gave one over ten times higher in 1 (2%), by 300,000 times, and over ten times lower in 2.", "DFT refines only the potential's lowest saddle for a stage, unless that fails. "], "molecules": {"Rh(EtCp)(chd)": {"spin": "singlet", "reacting_bonds": ["C–H 1.10 Å, order 0.97"], "charges_e": ["Rh +0.33", "C -0.12"], "dipole_D": 0.2, "symmetry_number": 1}, "H": {"spin": "doublet", "dipole_D": 0.0, "symmetry_number": 1}, "Rh(cyclo[C(CH2CH2)CHCHCHCH])(chd)": {"spin": "doublet", "charges_e": ["Rh +0.33"], "dipole_D": 0.27, "symmetry_number": 1}, "H2": {"spin": "singlet", "reacting_bonds": ["H–H 0.76 Å, order 1.00"], "dipole_D": 0.0, "symmetry_number": 2}}, "reaction_enthalpy_at_298_K_kJ_mol": {"ωB97M-V": -9.3, "PW6B95-D3(BJ)": -12.1, "PBE0-D3(BJ)": -7.8, "r²SCAN-D4": -28.9, "range": "21.1 kJ/mol, 145% of their mean size", "signs": "agree"}, "of_which_zero_point_kJ_mol": -13.4, "reaction_entropy_at_298_K_J_mol_K": 23.8, "ωB97M-V_reaction_free_energy_at_1_bar_kJ_mol": {"100 °C": -18.4, "200 °C": -21.2, "300 °C": -24.2, "400 °C": -27.4}, "paths": [{"whole_spin": "doublet", "tries": 224, "path": "The lowest found. A lower one may exist.", "stages": [{"saddle_between": "the reactants' complex and the products' complex, by descents on the potential, whose saddle is like this one", "imaginary_mode_cm-1": "1340i", "enthalpy_over_the_free_reactants_at_298_K_kJ_mol": {"ωB97M-V": 38.6, "PW6B95-D3(BJ)": 30.2, "PBE0-D3(BJ)": 25.5, "r²SCAN-D4": 8.3, "range": "30.3 kJ/mol, 118% of their mean size", "signs": "agree"}, "of_which_zero_point_kJ_mol": -6.6, "entropy_at_298_K_J_mol_K": -95.9, "parting": ["C–H 1.39 Å, order 0.44"], "forming": ["H–H 0.93 Å, order 0.55"], "charge_on_the_first_reactants_atoms_e": 0.04, "spin_on_them": 0.62, "structure_Å": "Rh 0.00 0.00 0.00; C 3.47 1.43 0.29; H 4.31 2.10 0.03; H 4.15 0.46 1.02; H 3.08 0.86 -0.56; C 2.42 2.04 1.19; H 2.02 2.95 0.72; H 2.90 2.38 2.13; C 1.27 1.13 1.52; C -0.11 1.52 1.58; H -0.48 2.53 1.41; C -0.89 0.38 1.98; H -1.97 0.37 2.16; C 0.00 -0.72 2.08; H -0.28 -1.74 2.35; C 1.33 -0.26 1.81; H 2.23 -0.87 1.84; C 0.60 -0.92 -1.78; H 1.63 -1.27 -1.90; C 0.24 0.45 -2.02; H 0.98 1.19 -2.35; C -1.10 0.77 -1.63; H -1.35 1.84 -1.60; C -2.25 -0.15 -1.98; H -2.54 0.00 -3.04; H -3.13 0.14 -1.39; C -1.87 -1.61 -1.71; H -2.55 -2.06 -0.96; H -1.97 -2.23 -2.62; C -0.45 -1.69 -1.19; H -0.15 -2.67 -0.79; H 4.60 -0.15 1.55"}], "lowest_complexes_found": [{"what": "the reactants' complex", "enthalpy_over_the_free_reactants_at_298_K_kJ_mol": {"ωB97M-V": -116.7, "PW6B95-D3(BJ)": -107.7, "PBE0-D3(BJ)": -108.6, "r²SCAN-D4": -122.7, "range": "15.0 kJ/mol, 13% of their mean size", "signs": "agree"}, "entropy_at_298_K_J_mol_K": -90.2, "parting": ["C–H 1.10 Å, order 0.96"], "forming": ["H–H 2.85 Å, order 0.00"], "other_bonds_between_the_two": ["Rh–H 1.56 Å, order 0.88"], "charge_on_the_first_reactants_atoms_e": 0.1, "spin_on_them": 0.98}]}], "rates": {"°C": [100, 200, 300, 400], "log10_rate_constant_cm3_per_molecule_and_s": {"ωB97M-V": [-16.3, -15.2, -14.4, -13.9], "PW6B95-D3(BJ)": [-15.1, -14.3, -13.7, -13.2], "PBE0-D3(BJ)": [-14.5, -13.8, -13.2, -12.9], "r²SCAN-D4": [-12.2, -11.9, -11.7, -11.5], "range": [4.1, 3.3, 2.7, 2.4]}, "ωB97M-V_log10_chance_per_collision": [-7.6, -6.6, -5.9, -5.3], "ωB97M-V_limited_at_300_°C_by": "a saddle", "ωB97M-V_tunnelling_factor_at_the_highest_saddle": [3.6, 2.2, 1.7, 1.5]}, "doubts": ["Some of these results are doubtful; see the notes after them."], "notes_on_the_results": {"doubts": ["At 100 °C and 1 bar a complex's free energy in ωB97M-V is 64 kJ/mol under both the free reactants' and the products'. So once collisions have cooled it the pair can be held there, and the products may come far more slowly than this rate, which counts only free reactants."]}, "run_times": ["search over shapes, conformers and spins, with the learned potential OrbMol-v2, 2 runs (30 to 31 atoms): 220 to 333 s each on 16 vCPUs (AMD EPYC).", "ωB97X-D3(BJ) relaxations and vibrations, and single points in four functionals, in PySCF, 2 runs (30 to 31 atoms): 4,658 to 4,982 s each on 16 vCPUs (AMD EPYC).", "ωB97X-D3(BJ) relaxations and vibrations, and single points in four functionals, in PySCF, 2 runs (1 to 2 atoms): 3 to 8 s each on 4 vCPUs (AMD EPYC).", "search over shapes, conformers and spins, with the learned potential OrbMol-v2 (2 atoms): 12 s on 4 vCPUs (Intel Xeon).", "search for a reaction's path, with the learned potential OrbMol-v2, 2 runs (32 atoms): 1,265 to 1,940 s each on 16 vCPUs (AMD EPYC, Intel Xeon).", "ωB97X-D3(BJ) saddle search and vibrations, and single points in four functionals, in PySCF (32 atoms): 6,646 s on 16 vCPUs (AMD EPYC).", "ωB97X-D3(BJ) relaxation of a complex, its vibrations, and single points in four functionals, in PySCF (32 atoms): 4,951 s on 16 vCPUs (AMD EPYC)."]}